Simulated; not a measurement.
{"material": "Fm-3m Pb(110) on Cmc2₁ Si₂N₂O(110)", "family": "metals on semiconductors and insulators", "design": {"substrate": "Si2N2O", "film": "Pb", "fit": 1}, "method": "One abrupt interface between two stoichiometric slabs in vacuum, at 0 K, with the film strained to the substrate. Indices are on the axes of each space group's standard setting. Each crystal was relaxed beforehand in r²SCAN+rVV10 in VASP. The learned potential PET-MAD ranked its faces and endings, and with D3 chose the arrangement, and but for magnetic metals and some other magnets set the film's thinning and inner displacements and each slab's far face, which DFT holds as they are. r²SCAN+rVV10 in our DFT code (PAW, 480 eV, dipole correction) relaxed up to 6 Å on each side of the interface, and the same atoms of each slab alone, for up to three pairs of endings. The values are those of the pair with the highest work of separation less the cost of its two cuts, which is the potential's less what the bare slabs gain in DFT. Band edges are those of the unstrained bulk crystals in HSE06, plus any spin–orbit shift from r²SCAN in VASP, lined up by the atoms' potentials in each slab's middle, and followed to the interface along any field there.", "check_against_measurements": {"summary": "The barriers were compared with published measurements on 249 pairs, whatever face was measured and with a pair's two barriers related by its measured gap, and were 0.45 eV off for electrons and 0.53 for holes (root mean square), with the largest misses on wide gaps. Their differences between two substrates under one metal beat predicting none, though for electrons only narrowly without the gaps of over 5 eV, but those between two metals on one substrate didn't: they were 0.44 eV off against 0.38, though 70% of those measured at 0.2 eV or more had the right sign. The works were compared with those of 62 pairs, mostly from liquid drops on ceramics or glass and then raised by 28% (the median by which the solid metals' calculated surface energies exceed their liquids' measured surface tensions), and were 0.76 J/m² too high on average, most of all on nitrides, SiC and diamond, and their differences were worse than predicting none (1.04 against 0.54 J/m²). The dipole is unchecked. Where two metals' barriers were calculated to differ by 0.65 eV or more, the measured difference was typically a third of that, so a ranking of metals is the calculation's, and may not hold in real contacts. The 25 electron barriers that were calculated at 0.6 eV or less, with 1.5 eV or more for holes, were 0.5 eV too low on average. About a fifth of the library was added after this comparison: most of its magnets, ordered alloys and semimetals, every crystal of over 24 atoms, and those with Pr, Nd or a noble gas. Eleven electron barriers with those metals, seven of them Cr's, were then 0.77 eV off, or 0.43 without Cr on BN, which was 2.2 eV too low. Three more were stopped unfinished.", "properties": {"electron barrier": {"bar": "missed, with an error in a change of substrate of 0.63 eV, against a bar of 0.40 and 1.31 for predicting no change", "least_change_taken_as_resolved": "0.65 eV"}, "hole barrier": {"bar": "missed, with an error in a change of substrate of 0.80 eV, against a bar of 0.40 and 1.71 for predicting no change", "least_change_taken_as_resolved": "0.8 eV"}}, "failed": {"a barrier's change between two metals on one substrate": "an error of 0.44 eV, against a bar of 0.40 and 0.38 for predicting no change", "work of separation": "an error in a change of 1.04 J/m², against a bar of 0.45 and 0.54 for predicting no change"}}, "known_limit": "Against measurements of liquid metals on crystals with a gap, this method's works of separation did worse than predicting no change. They are those of ideal, clean faces, and can be many times the measured ones, above all on diamond, SiC and nitrides.", "warnings": ["Nothing tests how far the two crystals would react in time, or whether this interface could be grown. Other faces, endings or oxygen contents can give very different values."], "substrate": {"formula": "Si2N2O", "space_group": "Cmc2_1", "lattice_lengths_A": [8.874, 5.489, 4.849], "face": "(110)", "cells_in_the_ending": 1, "outer_planes_before_relaxing": "SiN, O at 0.6 Å, N at 1.2 Å, Si₂ at 1.6 Å", "on_the_relaxed_bare_face": "each element's outermost atom lies at a depth of 0.0 Å for N, 0.4 Å for Si and 0.5 Å for O", "hse06_gap_eV": 6.65, "r2scan_rvv10_gap_without_spin_orbit_coupling_eV": 5.54, "spin_orbit_coupling_included": false, "bare_ionisation_energy_eV": 7.83, "bare_electron_affinity_eV": 1.18}, "film": {"formula": "Pb", "space_group": "Fm-3m", "lattice_lengths_A": [4.963, 4.963, 4.963], "face": "(110)", "cells_in_the_ending": 1, "outer_planes_before_relaxing": "Pb, Pb at 1.8 Å", "note": "The lattice lengths are the unstrained crystal's, and the bare levels the strained film's.", "bare_work_function_eV": 3.85}, "fit": "3 cells of Pb(110) on 2 of Si₂N₂O(110), with [001] along [001], in 50.6 Å² and 101 atoms; the film is strained by −0.9% and −2.3% in the plane and +2.5% along its normal", "values": {"electron_barrier_eV": 4.22, "hole_barrier_eV": 2.43, "work_of_separation_J_per_m2": 1.03, "shortest_distance_across_A": 2.32, "interface_dipole_eV": -1.55}, "standard_errors": {}, "definitions": {"electron_barrier_eV": "The substrate's conduction edge less the Fermi level.", "hole_barrier_eV": "The Fermi level less the substrate's valence edge.", "work_of_separation_J_per_m2": "The energy to part the interface into two relaxed slabs, with the film still strained.", "shortest_distance_across_A": "The shortest distance between an atom of the substrate and one of the film.", "interface_dipole_eV": "How far joining raises the film's levels against the substrate's, from where a common vacuum level puts them."}, "search": ["the learned potential PET-MAD, with D3's dispersion, relaxed 32 placings, and has a work of separation of 1.04 J/m² for this one", "Si₂N₂O ends, before relaxing and in one cell of its face, in SiN, O at 0.6 Å, N at 1.2 Å, Si₂ at 1.6 Å"], "other_endings": [], "bonding": "shortest distance across 2.32 Å (Pb–N, the film's atom first); contacts within 1.17 times their covalent radii and 0.7 Å of both atoms' shortest: Pb–N 4.0 per nm² at 2.32 Å, Pb–Si 4.0 per nm² at 2.74–2.78 Å", "structure": {"cell_A": [[4.849, 0.0, 0.0], [0.0, 10.435, 0.0], [0.0, 0.0, 43.2]], "symbols": "N Si O N Si Si N O Si N N Si O N Si Si N O Si N N Si O N Si Si N O Si N N Si O N Si Si N O Si N N Si O N Si Si N O Si N N Si O N Si Si N O Si N N Si O N Si Si N O Si N N Si O N Si Si N O Si N Pb Pb Pb Pb Pb Pb Pb Pb Pb Pb Pb Pb Pb Pb Pb Pb Pb Pb Pb Pb Pb", "substrate_atoms": 80, "positions_from_the_learned_potential_A": [[0.73, 2.26, 6.66], [2.23, 2.62, 7.08], [2.81, 4.1, 7.19], [3.18, 1.46, 7.82], [0.03, 1.68, 8.06], [2.43, 5.22, 8.34], [0.75, 0.19, 8.63], [0.22, 2.77, 9.29], [4.85, 4.31, 9.74], [3.17, 4.71, 9.8], [0.75, 4.51, 11.28], [2.42, 4.88, 11.35], [2.68, 1.17, 11.88], [3.17, 3.77, 12.44], [4.85, 4.01, 12.75], [2.42, 2.33, 12.99], [0.75, 2.56, 13.31], [0.25, 5.16, 13.87], [4.85, 1.45, 14.4], [3.17, 1.84, 14.47], [0.75, 1.61, 15.95], [2.42, 1.99, 16.01], [2.68, 3.5, 16.55], [3.17, 0.89, 17.11], [4.85, 1.12, 17.42], [2.42, 4.66, 17.66], [0.75, 4.89, 17.98], [0.25, 2.27, 18.54], [0.0, 3.78, 19.08], [3.17, 4.15, 19.13], [0.75, 3.93, 20.63], [2.43, 4.31, 20.69], [2.64, 0.65, 21.18], [3.18, 3.23, 21.81], [0.01, 3.45, 22.11], [2.45, 1.76, 22.38], [0.76, 2.01, 22.67], [0.29, 4.6, 23.26], [4.82, 0.85, 23.69], [3.2, 1.23, 23.81], [0.73, 7.48, 6.66], [2.23, 7.84, 7.08], [2.81, 9.32, 7.19], [3.18, 6.68, 7.82], [0.03, 6.9, 8.06], [2.43, 0.01, 8.34], [0.75, 5.41, 8.63], [0.22, 7.99, 9.29], [4.85, 9.53, 9.74], [3.17, 9.93, 9.8], [0.75, 9.72, 11.28], [2.42, 10.1, 11.35], [2.68, 6.39, 11.88], [3.17, 8.99, 12.44], [4.85, 9.22, 12.75], [2.42, 7.55, 12.99], [0.75, 7.78, 13.31], [0.25, 10.38, 13.87], [4.85, 6.67, 14.4], [3.17, 7.06, 14.47], [0.75, 6.82, 15.95], [2.42, 7.21, 16.01], [2.68, 8.72, 16.55], [3.17, 6.1, 17.11], [4.85, 6.34, 17.42], [2.42, 9.88, 17.66], [0.75, 10.11, 17.98], [0.25, 7.49, 18.54], [4.84, 9.0, 19.06], [3.18, 9.39, 19.13], [0.75, 9.17, 20.59], [2.42, 9.56, 20.67], [2.68, 5.84, 21.16], [3.17, 8.45, 21.74], [4.84, 8.64, 22.04], [2.45, 6.97, 22.31], [0.75, 7.19, 22.55], [0.31, 9.77, 23.17], [4.8, 6.15, 23.68], [3.17, 6.52, 23.77], [1.43, 3.74, 36.54], [3.85, 5.48, 35.01], [1.43, 3.74, 33.15], [3.85, 5.47, 31.38], [1.53, 3.74, 29.53], [3.87, 5.47, 27.78], [1.4, 3.74, 26.15], [1.43, 7.21, 36.54], [3.85, 8.96, 35.01], [1.43, 7.22, 33.15], [3.85, 8.95, 31.38], [1.43, 7.28, 29.5], [3.67, 8.96, 27.53], [1.8, 6.92, 25.61], [1.43, 0.26, 36.54], [3.85, 2.0, 35.01], [1.43, 0.26, 33.15], [3.85, 1.99, 31.38], [1.43, 0.17, 29.49], [3.91, 2.02, 27.83], [1.88, 0.58, 25.63]], "relaxed_positions_A": [[0.73, 2.26, 6.66], [2.23, 2.62, 7.08], [2.81, 4.1, 7.19], [3.18, 1.46, 7.82], [0.03, 1.68, 8.06], [2.43, 5.22, 8.34], [0.75, 0.19, 8.63], [0.22, 2.77, 9.29], [4.85, 4.31, 9.74], [3.17, 4.71, 9.8], [0.75, 4.51, 11.28], [2.42, 4.88, 11.35], [2.68, 1.17, 11.88], [3.17, 3.77, 12.44], [4.85, 4.01, 12.75], [2.42, 2.33, 12.99], [0.75, 2.56, 13.31], [0.25, 5.16, 13.87], [4.85, 1.45, 14.4], [3.17, 1.84, 14.47], [0.75, 1.61, 15.95], [2.42, 1.99, 16.01], [2.68, 3.5, 16.55], [3.17, 0.89, 17.11], [4.85, 1.12, 17.42], [2.42, 4.66, 17.66], [0.75, 4.89, 17.98], [0.25, 2.27, 18.54], [-0.0, 3.78, 19.08], [3.17, 4.16, 19.14], [0.74, 3.94, 20.63], [2.42, 4.32, 20.69], [2.65, 0.64, 21.19], [3.17, 3.22, 21.81], [-0.0, 3.45, 22.11], [2.44, 1.75, 22.37], [0.75, 2.0, 22.66], [0.27, 4.59, 23.27], [4.81, 0.86, 23.7], [3.18, 1.23, 23.82], [0.73, 7.48, 6.66], [2.23, 7.84, 7.08], [2.81, 9.32, 7.19], [3.18, 6.68, 7.82], [0.03, 6.9, 8.06], [2.43, 0.01, 8.34], [0.75, 5.41, 8.63], [0.22, 7.99, 9.29], [4.85, 9.53, 9.74], [3.17, 9.93, 9.8], [0.75, 9.72, 11.28], [2.42, 10.1, 11.35], [2.68, 6.39, 11.88], [3.17, 8.99, 12.44], [4.85, 9.22, 12.75], [2.42, 7.55, 12.99], [0.75, 7.78, 13.31], [0.25, 10.38, 13.87], [4.85, 6.67, 14.4], [3.17, 7.06, 14.47], [0.75, 6.82, 15.95], [2.42, 7.21, 16.01], [2.68, 8.72, 16.55], [3.17, 6.1, 17.11], [4.85, 6.34, 17.42], [2.42, 9.88, 17.66], [0.75, 10.11, 17.98], [0.25, 7.49, 18.54], [4.84, 9.0, 19.06], [3.17, 9.39, 19.13], [0.74, 9.17, 20.6], [2.41, 9.56, 20.67], [2.69, 5.84, 21.19], [3.16, 8.45, 21.76], [4.84, 8.65, 22.05], [2.43, 6.98, 22.32], [0.73, 7.19, 22.57], [0.29, 9.77, 23.2], [4.79, 6.14, 23.71], [3.16, 6.53, 23.8], [1.59, 3.74, 36.39], [4.01, 5.48, 34.86], [1.59, 3.74, 33.01], [4.01, 5.47, 31.24], [1.63, 3.75, 29.46], [3.87, 5.47, 27.68], [1.42, 3.76, 26.1], [1.59, 7.22, 36.39], [4.01, 8.96, 34.86], [1.59, 7.22, 33.01], [4.01, 8.95, 31.24], [1.53, 7.28, 29.49], [3.84, 8.95, 27.63], [1.79, 6.97, 25.63], [1.59, 0.26, 36.39], [4.01, 2.0, 34.86], [1.59, 0.26, 33.01], [4.01, 2.0, 31.24], [1.52, 0.18, 29.49], [3.92, 2.04, 27.72], [1.89, 0.54, 25.62]], "largest_force_eV_per_A": 0.055}, "run_times": ["structure search with the learned potential PET-MAD and D3 (101 atoms): 286 s on 16 vCPUs (AMD EPYC).", "r²SCAN+rVV10 potentials and edges of a bulk crystal in our DFT code (10 atoms): 12 s on 16 vCPUs (AMD EPYC).", "HSE06 band edges of a bulk crystal in our DFT code (10 atoms): 7 s on 16 vCPUs (AMD EPYC).", "r²SCAN+rVV10 relaxation of a slab in our DFT code, 3 runs (21 to 101 atoms): 41 to 164 s each on 16 vCPUs (Intel Xeon).", "r²SCAN+rVV10 single point of a slab in our DFT code, 3 runs (21 to 101 atoms): 57 to 284 s each on 16 vCPUs (Intel Xeon)."]}